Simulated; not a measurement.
{"material": "P-1 In₄Sn₃O₁₂(001) on R-3m KLaTe₂(0001)", "family": "junctions of semiconductors and insulators", "design": {"substrate": "KLaTe2", "film": "In4Sn3O12", "fit": 1}, "method": "One abrupt interface between two stoichiometric slabs in vacuum, at 0 K, with the film strained to the substrate. Indices are on the axes of each space group's standard setting. Each crystal was relaxed beforehand in r²SCAN+rVV10 in VASP. The learned potential PET-MAD ranked its faces and endings, and with D3 chose the arrangement, and but for magnetic metals and some other magnets set the film's thinning and inner displacements and each slab's far face, which DFT holds as they are. r²SCAN+rVV10 in our DFT code (PAW, 480 eV, dipole correction) relaxed up to 6 Å on each side of the interface, and the same atoms of each slab alone, for up to three pairs of endings. The values are those of the pair with the highest work of separation less the cost of its two cuts, which is the potential's less what the bare slabs gain in DFT. Band edges are those of the unstrained bulk crystals in HSE06, plus any spin–orbit shift from r²SCAN in VASP, lined up by the atoms' potentials in each slab's middle, and followed to the interface along any field there.", "check_against_measurements": {"summary": "The valence offsets were compared with published measurements on 103 pairs, whatever face was measured, and the conduction offsets on 40, many of them derived from measured gaps. They were 0.91 and 0.93 eV off (root mean square). Half of the valence offsets were within 0.38 eV, but 19 missed by over 1 eV, and the worst by 3.9 eV. Sorted afterwards, those with a face that is said to be made neutral by a partly filled plane, or with a warning of a field, did no better than predicting no change, and those with a gap of over 6 eV were about 1.2 eV off. The work and the dipole are unchecked. About a fifth of the library was added after this comparison: most of its magnets, ordered alloys and semimetals, every crystal of over 24 atoms, and those with Pr, Nd or a noble gas.", "properties": {"valence offset": {"bar": "missed, with a mean error in a change of 0.92 eV, against a bar of 0.35 and 1.76 for predicting no change", "least_change_taken_as_resolved": "0.95 eV"}, "conduction offset": {"bar": "missed, with a mean error in a change of 0.70 eV, against a bar of 0.35 and 1.42 for predicting no change", "least_change_taken_as_resolved": "0.95 eV"}}}, "known_limit": "Our DFT code often warns that a k-mesh, which is shifted off Γ, lacks the crystal's symmetry. For 107 bulk crystals with that warning, the HSE06 gaps were within 0.1 eV of VASP's. Its effect on the slabs is untested.", "warnings": ["Only those faces of In₄Sn₃O₁₂ that have small cells were tried, so it may have one of lower energy.", "In₄Sn₃O₁₂ is an ordered cell, which stands for a crystal whose mixed atoms are usually disordered.", "Nothing tests how far the two crystals would react in time, or whether this interface could be grown. Other faces, endings or oxygen contents can give very different values."], "caution": "Some of these results are doubtful; see the notes after them.", "substrate": {"formula": "KLaTe2", "space_group": "R-3m", "lattice_lengths_A": [4.692, 4.692, 24.261], "face": "(0001)", "cells_in_the_ending": 2, "outer_planes_before_relaxing": "K, Te₂ at 2.3 Å", "on_the_relaxed_bare_face": "each element's outermost atom lies at a depth of 0.0 Å for K, 2.0 Å for Te and 3.8 Å for La", "hse06_gap_eV": 1.96, "r2scan_rvv10_gap_without_spin_orbit_coupling_eV": 1.93, "spin_orbit_coupling_included": true, "bare_ionisation_energy_eV": 2.41, "bare_electron_affinity_eV": 0.46}, "film": {"formula": "In4Sn3O12", "space_group": "P-1", "lattice_lengths_A": [6.178, 6.266, 12.492], "face": "(001)", "cells_in_the_ending": 1, "outer_planes_before_relaxing": "InO, O at 0.5 Å, SnO at 1.3 Å, InO₂ at 1.9 Å (the cut goes through a plane of InO₂, and leaves it partly filled, with InO)", "on_the_relaxed_bare_face": "each element's outermost atom lies at a depth of 0.0 Å for O, 0.6 Å for In and 1.4 Å for Sn", "note": "The lattice lengths are the unstrained crystal's, and the bare levels the strained film's.", "hse06_gap_eV": 2.78, "r2scan_rvv10_gap_without_spin_orbit_coupling_eV": 1.78, "spin_orbit_coupling_included": true, "bare_ionisation_energy_eV": 8.57, "bare_electron_affinity_eV": 5.79}, "fit": "2 cells of In₄Sn₃O₁₂(001) on 4 of KLaTe₂(0001), with [110] along [1-100], in 76.3 Å² and 200 atoms; the film is strained by +1.1% and −1.3% in the plane and +0.4% along its normal", "values": {"valence_offset_eV": -2.93, "conduction_offset_eV": -2.11, "work_of_separation_J_per_m2": 0.82, "shortest_distance_across_A": 2.49, "interface_dipole_eV": 3.22, "alignment": "a broken gap (type III), with the lower conduction edge in In₄Sn₃O₁₂ and the higher valence edge in KLaTe₂"}, "standard_errors": {"valence_offset_eV": 0.2, "conduction_offset_eV": 0.2, "interface_dipole_eV": 0.2}, "definitions": {"valence_offset_eV": "The film's valence edge less the substrate's.", "conduction_offset_eV": "The film's conduction edge less the substrate's.", "work_of_separation_J_per_m2": "The energy to part the interface into two relaxed slabs, with the film still strained.", "shortest_distance_across_A": "The shortest distance between an atom of the substrate and one of the film.", "interface_dipole_eV": "How far joining raises the film's levels against the substrate's, from where a common vacuum level puts them.", "standard_errors": "Rough allowances for tied endings, a field in a slab, charge in r²SCAN's bands or a semimetal's gap on the k-mesh. They aren't statistical, and leave out the method's own error."}, "search": ["the learned potential PET-MAD, with D3's dispersion, relaxed 48 placings of 3 pairs of endings, and has a work of separation of 0.94 J/m² for this one", "KLaTe₂(0001) is made neutral by a partly filled outer plane, and ends, before relaxing and in 2 cells of its face, in K, Te₂ at 2.3 Å", "In₄Sn₃O₁₂ ends, before relaxing and in one cell of its face, in InO, O at 0.5 Å, SnO at 1.3 Å, InO₂ at 1.9 Å (the cut goes through a plane of InO₂, and leaves it partly filled, with InO)"], "other_endings": ["in the same DFT with In₄Sn₃O₁₂ ending in SnO₂, InO at 0.6 Å, O at 1.4 Å, InO at 1.9 Å, which ranks 0.25 J/m² behind: valence offset −3.15 eV, conduction offset −2.33 eV, dipole +2.68 eV and work of separation 0.46 J/m², with a bare ionisation energy of 8.25 eV for In₄Sn₃O₁₂ and O–K nearest across (its joined cell's furthest atom, of K, moved 1.16 Å; less sure, for charge in r²SCAN's own bands and a rearranged bare slab)", "in the same DFT with In₄Sn₃O₁₂ ending in InO₂, SnO at 0.7 Å, O at 1.5 Å, InO at 1.9 Å, which ranks 0.31 J/m² behind: valence offset −3.20 eV, conduction offset −2.38 eV, dipole +2.71 eV and work of separation 0.53 J/m², with a bare ionisation energy of 8.32 eV for In₄Sn₃O₁₂ and O–K nearest across (its joined cell's furthest atom, of K, moved 0.74 Å; less sure, for charge in r²SCAN's own bands and a rearranged bare slab)"], "bonding": "shortest distance across 2.49 Å (O–K, the film's atom first); contacts within 1.17 times their covalent radii and 0.7 Å of both atoms' shortest: O–K 7.9 per nm² at 2.49–3.04 Å, In–Te 2.6 per nm² at 3.00–3.10 Å, In–K 1.3 per nm² at 3.18 Å", "structure": {"cell_A": [[-7.038, -4.063, 0.0], [4.692, -8.126, 0.0], [0.0, 0.0, 61.44]], "symbols": "K Te Te La La Te Te K K Te Te La La Te Te K K Te Te La La Te Te K K Te Te La La Te Te K K Te Te La La Te Te K K Te Te La La Te Te K O Sn O O In O In O Sn O O O O Sn O In O In O O Sn O O In O O Sn In O O O O In Sn O O In O O Sn O O In O In O Sn O O O O Sn O In O In O O Sn O O In O O Sn In O O O O In Sn O O In O O Sn O O In O In O Sn O O O O Sn O In O In O O Sn O O In O O Sn In O O O O In Sn O O In O O Sn O O In O In O Sn O O O O Sn O In O In O O Sn O O In O O Sn In O O O O In Sn O O In O", "substrate_atoms": 48, "positions_from_the_learned_potential_A": [[-2.37, -4.08, 6.52], [-4.71, -5.43, 8.44], [0.01, -5.41, 8.4], [0.02, -2.7, 10.19], [-2.37, -6.79, 10.21], [-2.35, -4.06, 11.96], [-4.69, -8.13, 11.96], [-0.0, -5.42, 14.23], [-4.69, -5.42, 14.23], [-2.35, -6.77, 16.49], [-0.0, -2.71, 16.49], [2.35, -4.06, 18.27], [-2.35, -4.06, 18.27], [0.0, -5.42, 20.05], [-4.69, -5.42, 20.05], [-0.0, -2.71, 22.32], [-2.35, -6.77, 22.32], [-2.35, -4.06, 24.58], [2.35, -4.06, 24.58], [-4.64, -5.43, 26.34], [-0.03, -5.39, 26.35], [0.09, -2.63, 27.94], [-2.34, -6.82, 27.96], [-1.77, -3.78, 30.24], [-0.03, -8.15, 6.52], [-2.36, -9.49, 8.44], [-2.33, -1.35, 8.4], [2.36, -6.77, 10.19], [-4.71, -2.72, 10.21], [0.0, -8.13, 11.96], [-2.35, -12.19, 11.96], [2.35, -9.48, 14.23], [-2.35, -9.48, 14.23], [-0.0, -10.84, 16.49], [2.35, -6.77, 16.49], [4.69, -8.13, 18.27], [-0.0, -8.13, 18.27], [2.35, -9.48, 20.05], [-2.35, -9.48, 20.05], [2.35, -6.77, 22.32], [-0.0, -10.84, 22.32], [-0.0, -8.13, 24.58], [4.69, -8.13, 24.58], [-2.35, -9.48, 26.33], [2.35, -9.48, 26.43], [2.2, -6.72, 28.18], [-4.62, -2.8, 28.25], [-2.52, -9.58, 30.17], [-1.69, -10.38, 54.92], [-2.27, -4.09, 54.18], [-4.22, -4.35, 54.05], [-2.6, -2.11, 54.14], [-0.0, -9.96, 53.75], [-0.62, -7.95, 53.39], [-1.3, -1.3, 52.59], [-2.2, -5.26, 52.54], [0.85, -7.04, 52.2], [-0.59, -11.04, 52.02], [1.39, -8.96, 51.91], [-1.66, -2.86, 51.09], [0.27, -0.78, 50.96], [-1.15, -4.8, 50.83], [-3.92, -4.52, 50.44], [-3.66, -2.36, 50.38], [-0.84, -9.96, 49.58], [-0.47, -1.83, 49.28], [2.17, -9.32, 49.02], [-1.79, -5.29, 48.93], [2.06, -7.36, 48.5], [0.04, -7.26, 48.12], [-3.81, -3.37, 47.86], [-1.24, -10.91, 47.68], [-0.91, -2.78, 47.36], [2.15, -8.22, 46.61], [-2.68, -2.2, 46.55], [-0.44, -7.85, 46.07], [0.05, -9.88, 45.88], [-0.68, -5.7, 45.89], [-1.21, -1.68, 44.99], [-3.11, -3.6, 44.99], [-2.62, -5.63, 44.8], [-5.07, -3.15, 44.33], [0.66, -7.29, 44.27], [-0.98, -4.6, 43.51], [-1.82, -2.57, 43.2], [0.75, -10.12, 43.02], [2.76, -8.25, 42.75], [0.75, -8.15, 42.38], [-0.09, -2.1, 41.94], [-5.23, -4.16, 41.85], [-1.42, -5.56, 41.59], [-2.21, -3.51, 41.29], [-4.08, -2.99, 40.51], [0.83, -8.94, 40.45], [-0.7, -2.6, 40.01], [3.7, -8.63, 39.9], [-1.41, -10.65, 39.84], [-4.41, -4.48, 38.91], [-2.47, -2.44, 38.85], [1.92, -8.47, 38.74], [-0.79, -8.22, 38.3], [-6.43, -4.02, 38.24], [-2.43, -5.53, 37.46], [-3.23, -3.48, 37.16], [-0.59, -10.97, 36.9], [1.31, -8.98, 36.81], [-0.71, -9.0, 36.4], [-1.51, -2.87, 35.95], [-0.75, -7.02, 35.84], [3.01, -8.44, 35.58], [-3.65, -4.35, 35.18], [-0.39, -9.91, 34.55], [-5.5, -3.77, 34.69], [-2.02, -3.33, 33.84], [-1.51, -5.34, 33.83], [2.49, -9.34, 33.81], [-3.61, -3.03, 32.32], [0.31, -7.05, 33.12], [0.52, -9.15, 32.77], [-0.79, -0.69, 32.3], [-0.5, -2.71, 32.26], [2.09, -8.36, 31.4], [-4.79, -4.34, 31.23], [-0.76, -6.07, 30.81], [-0.52, -4.28, 54.92], [-3.45, -10.18, 54.18], [1.65, -6.38, 54.05], [-3.77, -8.2, 54.14], [1.17, -3.86, 53.75], [0.56, -1.86, 53.39], [-2.47, -7.4, 52.59], [3.66, -7.29, 52.54], [-5.01, -5.01, 52.2], [0.58, -4.94, 52.02], [-4.48, -6.93, 51.91], [-2.83, -8.96, 51.09], [-0.9, -6.88, 50.96], [-2.32, -10.9, 50.83], [1.94, -6.55, 50.44], [2.2, -4.4, 50.38], [0.33, -3.86, 49.58], [-1.64, -7.93, 49.28], [-3.7, -7.29, 49.02], [4.07, -7.33, 48.93], [-3.8, -5.33, 48.5], [-5.82, -5.22, 48.12], [2.05, -5.4, 47.86], [-0.07, -4.82, 47.68], [-2.08, -8.87, 47.36], [-3.71, -6.19, 46.61], [-3.85, -8.3, 46.55], [0.73, -1.76, 46.07], [1.22, -3.79, 45.88], [-1.85, -11.8, 45.89], [-2.38, -7.78, 44.99], [2.75, -5.63, 44.99], [3.24, -7.66, 44.8], [0.79, -5.19, 44.33], [-5.21, -5.26, 44.27], [-2.15, -10.7, 43.51], [-2.99, -8.66, 43.2], [1.92, -4.02, 43.02], [-3.1, -6.22, 42.75], [-5.12, -6.12, 42.38], [-1.27, -8.19, 41.94], [0.64, -6.19, 41.85], [-2.59, -11.65, 41.59], [-3.38, -9.6, 41.29], [1.78, -5.02, 40.51], [-5.04, -6.91, 40.45], [-1.87, -8.69, 40.01], [-2.17, -6.6, 39.9], [-0.24, -4.56, 39.84], [1.46, -6.51, 38.91], [-3.65, -8.53, 38.85], [-3.94, -6.44, 38.74], [0.39, -2.13, 38.3], [-0.56, -6.05, 38.24], [3.43, -7.56, 37.46], [2.64, -5.51, 37.16], [0.58, -4.88, 36.9], [-4.55, -6.94, 36.81], [0.47, -2.9, 36.4], [-2.69, -8.92, 35.94], [0.42, -0.92, 35.85], [-2.86, -6.43, 35.57], [2.24, -6.36, 35.18], [0.81, -3.82, 34.52], [0.37, -5.8, 34.71], [-3.17, -9.4, 33.81], [-2.69, -11.43, 33.83], [-3.39, -7.28, 33.76], [2.35, -5.04, 32.18], [-5.66, -5.07, 33.12], [1.68, -3.08, 32.7], [-1.92, -6.72, 32.3], [-1.62, -8.73, 32.32], [-3.72, -6.14, 31.37], [1.23, -6.47, 31.16], [-6.75, -3.94, 30.84]], "relaxed_positions_A": [[-2.37, -4.08, 6.52], [-4.71, -5.43, 8.44], [0.01, -5.41, 8.4], [0.02, -2.7, 10.19], [-2.37, -6.79, 10.21], [-2.35, -4.06, 11.96], [-4.69, -8.13, 11.96], [0.0, -5.42, 14.23], [-4.69, -5.42, 14.23], [-2.35, -6.77, 16.49], [0.0, -2.71, 16.49], [2.35, -4.06, 18.27], [-2.35, -4.06, 18.27], [0.0, -5.42, 20.05], [-4.69, -5.42, 20.05], [0.0, -2.71, 22.32], [-2.35, -6.77, 22.32], [-2.35, -4.06, 24.58], [2.35, -4.06, 24.58], [-4.64, -5.43, 26.34], [-0.04, -5.38, 26.35], [0.12, -2.64, 28.02], [-2.34, -6.82, 27.99], [-1.79, -3.83, 30.23], [-0.03, -8.15, 6.52], [-2.36, -9.49, 8.44], [-2.33, -1.35, 8.4], [2.36, -6.77, 10.19], [-4.71, -2.72, 10.21], [0.0, -8.13, 11.96], [-2.35, -12.19, 11.96], [2.35, -9.48, 14.23], [-2.35, -9.48, 14.23], [0.0, -10.84, 16.49], [2.35, -6.77, 16.49], [4.69, -8.13, 18.27], [0.0, -8.13, 18.27], [2.35, -9.48, 20.05], [-2.35, -9.48, 20.05], [2.35, -6.77, 22.32], [0.0, -10.84, 22.32], [0.0, -8.13, 24.58], [4.69, -8.13, 24.58], [-2.36, -9.45, 26.3], [2.39, -9.49, 26.42], [2.18, -6.74, 28.24], [-4.58, -2.84, 28.39], [-2.52, -9.54, 30.14], [-1.68, -10.36, 54.9], [-2.26, -4.07, 54.15], [-4.21, -4.33, 54.02], [-2.59, -2.09, 54.12], [0.01, -9.94, 53.73], [-0.61, -7.93, 53.37], [-1.29, -1.29, 52.57], [-2.19, -5.24, 52.52], [0.86, -7.02, 52.18], [-0.58, -11.02, 52.0], [1.4, -8.95, 51.89], [-1.65, -2.85, 51.06], [0.28, -0.76, 50.93], [-1.14, -4.78, 50.8], [-3.91, -4.5, 50.41], [-3.65, -2.35, 50.36], [-0.83, -9.94, 49.55], [-0.46, -1.81, 49.26], [2.18, -9.31, 49.0], [-1.78, -5.28, 48.91], [2.07, -7.34, 48.47], [0.06, -7.24, 48.1], [-3.8, -3.35, 47.84], [-1.23, -10.9, 47.65], [-0.89, -2.76, 47.33], [2.16, -8.21, 46.58], [-2.67, -2.18, 46.52], [-0.43, -7.84, 46.05], [0.06, -9.86, 45.86], [-0.67, -5.69, 45.87], [-1.2, -1.66, 44.96], [-3.1, -3.58, 44.97], [-2.61, -5.61, 44.78], [-5.06, -3.14, 44.3], [0.67, -7.27, 44.24], [-0.97, -4.59, 43.49], [-1.81, -2.55, 43.17], [0.76, -10.1, 42.99], [2.77, -8.24, 42.72], [0.76, -8.13, 42.35], [-0.08, -2.08, 41.92], [-5.21, -4.14, 41.83], [-1.4, -5.54, 41.57], [-2.2, -3.49, 41.27], [-4.07, -2.97, 40.49], [0.84, -8.92, 40.42], [-0.69, -2.58, 39.98], [3.71, -8.61, 39.87], [-1.4, -10.63, 39.82], [-4.39, -4.46, 38.88], [-2.46, -2.42, 38.82], [1.93, -8.46, 38.72], [-0.78, -8.2, 38.28], [-6.42, -4.0, 38.21], [-2.42, -5.51, 37.44], [-3.22, -3.46, 37.13], [-0.58, -10.96, 36.87], [1.32, -8.96, 36.78], [-0.7, -8.99, 36.36], [-1.5, -2.87, 35.94], [-0.72, -7.01, 35.84], [3.03, -8.41, 35.54], [-3.65, -4.36, 35.17], [-0.4, -9.91, 34.53], [-5.48, -3.78, 34.58], [-2.03, -3.34, 33.81], [-1.52, -5.36, 33.83], [2.48, -9.35, 33.8], [-3.72, -3.09, 32.41], [0.32, -7.06, 33.1], [0.5, -9.15, 32.74], [-0.82, -0.71, 32.27], [-0.53, -2.73, 32.23], [2.05, -8.41, 31.39], [-4.82, -4.32, 31.1], [-0.77, -6.06, 30.83], [-0.51, -4.27, 54.9], [-3.44, -10.16, 54.15], [1.66, -6.36, 54.02], [-3.76, -8.19, 54.12], [1.18, -3.84, 53.73], [0.57, -1.84, 53.37], [-2.46, -7.38, 52.57], [3.68, -7.27, 52.52], [-5.0, -4.99, 52.18], [0.59, -4.92, 52.0], [-4.46, -6.92, 51.89], [-2.82, -8.94, 51.06], [-0.89, -6.86, 50.93], [-2.31, -10.88, 50.8], [1.95, -6.54, 50.41], [2.21, -4.38, 50.36], [0.34, -3.85, 49.55], [-1.63, -7.91, 49.26], [-3.68, -7.28, 49.0], [4.09, -7.31, 48.91], [-3.79, -5.31, 48.47], [-5.81, -5.21, 48.1], [2.06, -5.38, 47.84], [-0.06, -4.8, 47.65], [-2.07, -8.86, 47.33], [-3.7, -6.18, 46.58], [-3.84, -8.28, 46.52], [0.75, -1.74, 46.05], [1.24, -3.77, 45.86], [-1.84, -11.78, 45.87], [-2.37, -7.76, 44.96], [2.76, -5.61, 44.97], [3.26, -7.64, 44.78], [0.8, -5.17, 44.3], [-5.2, -5.24, 44.24], [-2.14, -10.68, 43.49], [-2.98, -8.64, 43.17], [1.94, -4.0, 42.99], [-3.09, -6.2, 42.72], [-5.11, -6.1, 42.35], [-1.26, -8.17, 41.92], [0.65, -6.17, 41.83], [-2.58, -11.63, 41.57], [-3.37, -9.58, 41.27], [1.8, -5.0, 40.49], [-5.03, -6.89, 40.42], [-1.86, -8.67, 39.98], [-2.15, -6.58, 39.87], [-0.23, -4.54, 39.82], [1.47, -6.49, 38.88], [-3.64, -8.51, 38.82], [-3.93, -6.42, 38.72], [0.4, -2.11, 38.28], [-0.55, -6.03, 38.21], [3.44, -7.54, 37.44], [2.65, -5.5, 37.13], [0.59, -4.86, 36.87], [-4.54, -6.93, 36.78], [0.48, -2.89, 36.35], [-2.68, -8.9, 35.93], [0.45, -0.91, 35.82], [-2.85, -6.43, 35.54], [2.24, -6.35, 35.18], [0.81, -3.82, 34.49], [0.39, -5.8, 34.65], [-3.19, -9.4, 33.78], [-2.7, -11.43, 33.83], [-3.42, -7.28, 33.75], [2.31, -5.07, 32.19], [-5.7, -5.09, 33.06], [1.67, -3.08, 32.64], [-1.95, -6.72, 32.28], [-1.63, -8.73, 32.32], [-3.75, -6.14, 31.36], [1.24, -6.49, 31.07], [-6.81, -3.89, 30.86]], "largest_force_eV_per_A": 0.052}, "notes_on_the_results": {"warnings": ["KLaTe₂'s bare levels, and so the dipole, are those of its partly filled plane, and may be far from a real surface's. So may the line-up, where the crystals hardly bond.", "In₄Sn₃O₁₂'s bare levels, and so the dipole, are those of its partly filled plane, and may be far from a real surface's. So may the line-up, where the crystals hardly bond.", "In r²SCAN's narrower gaps the two crystals' bands overlap, so charge that passes between them may make the offsets too small.", "The joined cell has rearranged, moving an atom of K in KLaTe₂ by 2.9 Å, and another search could end elsewhere.", "Alone, the slab of KLaTe₂ has rearranged, moving an atom of K by 2.8 Å, much as in the joined cell. Its bare levels are that slab's, and the work is measured against it."]}, "run_times": ["structure search with the learned potential PET-MAD and D3 (200 atoms): 1,082 s on 16 vCPUs (AMD EPYC).", "r²SCAN+rVV10 potentials and edges of a bulk crystal in our DFT code, 2 runs (4 to 38 atoms): 5 to 14 s each on 16 vCPUs (AMD EPYC).", "HSE06 band edges of a bulk crystal in our DFT code (4 atoms): 9 s on 16 vCPUs (AMD EPYC).", "HSE06 band edges of a bulk crystal in our DFT code (38 atoms): 17 s on 60 vCPUs (AMD EPYC).", "r²SCAN+rVV10 relaxation of a slab in our DFT code, 7 runs (48 to 200 atoms): 59 to 748 s each on 16 vCPUs (AMD EPYC, Intel Xeon).", "r²SCAN+rVV10 single point of a slab in our DFT code, 7 runs (48 to 200 atoms): 46 to 414 s each on 16 vCPUs (AMD EPYC, Intel Xeon)."]}